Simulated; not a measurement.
{"reaction": "Hf(CH3O)3Cp + HOSiH2OSiH2OH → Hf(OSiH2OSiH2OH)(CH3O)3 + CpH", "site": "HOSiH2OSiH2OH stands for a pair of neighbouring silanols. The surface is silica.", "what": "Exchange. It was sought as a relay, in which the first OH binds to the molecule's centre and gives its H to the second OH, which gives its own to the ligand.", "abbreviations": {"CpH": "cyclopentadiene, C5H6", "Cp": "cyclopentadienyl, C5H5"}, "about": "In area-selective deposition, unwanted growth often starts at a few sites or flaws of the surface that should stay bare. This is one first reaction at such a site, of a precursor, a fragment of one, an inhibitor, a co-reactant or a by-product. The second reactant is a small molecule that stands for one site of a surface, and its other groups only cap the bonds that would go on into the solid. It's free in the gas, so it lacks the solid's stiffness, crowding and neighbouring sites, and a cap that bends round and binds can set a value or a trend. Each molecule is taken as a monomer, though some dimerise, as many of Al's do. The entropies and rates are those of two free molecules, so they don't give a chance of sticking to a surface. The reaction was listed by rule, so the same pair may react faster in another way, and its molecules may never have been made. A complex may be held by a cap, and needn't be the lowest. Formulas show which atoms were joined at the start, and no multiple bonds.", "method": {"program": "PySCF 2.15.1, in Gaussian basis sets with density fitting. Elements beyond Kr have scalar-relativistic core potentials, and lighter ones no relativity.", "search": "The learned potential OrbMol-v2 searched each molecule's shapes, conformers and spins. It sought the path from random guesses with the bonds half made, and by drawing the free molecules together, and followed each saddle down on both sides. Isomers of one complex are taken to interconvert freely.", "structures": "The lowest few forms of each molecule and the lowest path's saddles were relaxed in ωB97X-D3(BJ), in def2-TZVP with def2-SVP on C and H. So were that path's intermediates, and the reactants' complex and the deepest one where the potential binds them by over 34 kJ/mol, in one whole spin. That functional also gave the harmonic vibrations (by finite differences), the dipoles, the Mayer bond orders and the Hirshfeld charges, whose free atoms are spherical, spin-restricted Hartree–Fock ones.", "energies": "Single points on those structures in def2-TZVPD, with no counterpoise correction. ωB97M-V is the main method, and each molecule has the spin that is lowest in it. Open shells are unrestricted, and so is a singlet saddle, pair's complex or molecule with a partly filled d shell, where ωB97X-D3(BJ) finds that lower. Those states were tested for stability only in that functional, from which the others start. The d⁰ molecules of Cr, Ru and Os were tested too, unless a doubt says otherwise, but are taken as open shells only where all four functionals prefer that by 8 kJ/mol or more, since exact exchange favours it. Other singlet molecules are restricted and untested. r²SCAN has no exact exchange, and usually puts barriers too low. Spin–orbit coupling is left out, but for the levels of free O, OH and halogen atoms, which are from separate first-order PBE0 runs in our DFT code.", "thermal_terms": "Ideal gases at 1 bar, of rigid rotors with unscaled harmonic vibrations, each in one conformer. The entropy of modes under about 100 cm⁻¹ is damped by Grimme's formula. All the methods share these terms."}, "known_errors": ["Against measurements on small molecules, ωB97M-V missed three of our five marks. Its reaction enthalpies are off by 7 kJ/mol on average (8%) in 27 cases with no transition metal, which passed, and by 20 (24%) in 14 with one, which missed. Its 16 rates of abstraction are off threefold on average, which passed. Its 12 other rates are off twentyfold, and their changes between like cases by 106%, which missed. The worst are its only two of transition metals: Ti(NMe2)4 with NH3 is ten million times too slow, for no known reason, and Fe(CO)4 with H2, which changes spin, 20,000 times too fast. Its 20 activation energies are off by 7 kJ/mol (42%), which missed. In that order CCSD(T), which lacks that Ti case, is off by 6%, 16%, elevenfold, eightfold and 21%. Four more cases have no calculated rate. Nearly all the rates are of silanes and germanes, and none is of Mo, W, Ru, Rh or Ir, nor of an exchange between centres, a silylation, an addition to an oxo or a transfer of O.", "In 47 random cases with a rate, most of them small, a separate search from other random starts gave one over ten times higher in 1 (2%), by 300,000 times, and over ten times lower in 2.", "DFT refines only the potential's lowest saddle for a stage, unless that fails. ", "No site's model was checked against a measurement on a surface. So a small difference between two sites may be chance."], "molecules": {"Hf(CH3O)3Cp": {"spin": "singlet", "reacting_bonds": ["Hf–C 2.51 Å, order 0.32; summed over that group's 5 donor atoms, 1.56"], "charges_e": ["Hf +0.73"], "dipole_D": 1.52, "symmetry_number": 1}, "HOSiH2OSiH2OH": {"spin": "singlet", "reacting_bonds": ["H–O 0.97 Å, order 0.93", "H–O 0.96 Å, order 0.94"], "dipole_D": 2.44, "symmetry_number": 1}, "Hf(OSiH2OSiH2OH)(CH3O)3": {"spin": "singlet", "reacting_bonds": ["Hf–O 2.00 Å, order 0.86", "H–O 0.98 Å, order 0.87"], "charges_e": ["Hf +0.84"], "dipole_D": 1.81, "symmetry_number": 1}, "CpH": {"spin": "singlet", "reacting_bonds": ["H–C 1.11 Å, order 0.92"], "dipole_D": 0.49, "symmetry_number": 2}}, "doubts": ["Some of these results are doubtful; see the notes after them."], "notes_on_the_results": {"doubts": ["In the product the new group has bent back and binds the metal again (Hf–O 2.41 Å, order 0.27), which lowers its enthalpy and entropy. A surface may not allow that, unless it's by a neighbouring group of the site itself."]}, "run_times": ["search over shapes, conformers and spins, with the learned potential OrbMol-v2, 2 runs (26 atoms): 126 to 138 s each on 16 vCPUs (AMD EPYC).", "ωB97X-D3(BJ) relaxations and vibrations, and single points in four functionals, in PySCF, 2 runs (26 atoms): 2,390 to 3,107 s each on 16 vCPUs (AMD EPYC, Intel Xeon).", "search over shapes, conformers and spins, with the learned potential OrbMol-v2, 2 runs (11 atoms): 20 to 36 s each on 4 vCPUs (AMD EPYC, Intel Xeon).", "ωB97X-D3(BJ) relaxations and vibrations, and single points in four functionals, in PySCF (11 atoms): 267 s on 8 vCPUs (AMD EPYC).", "ωB97X-D3(BJ) relaxations and vibrations, and single points in four functionals, in PySCF (11 atoms): 154 s on 4 vCPUs (AMD EPYC).", "search for a reaction's path, with the learned potential OrbMol-v2, 2 runs (37 atoms): 2,914 to 5,763 s each on 16 vCPUs (AMD EPYC).", "ωB97X-D3(BJ) saddle search and vibrations, and single points in four functionals, in PySCF, 4 runs (37 atoms): 6,857 to 8,016 s each on 32 vCPUs (AMD EPYC).", "ωB97X-D3(BJ) relaxation of a complex, its vibrations, and single points in four functionals, in PySCF, 6 runs (37 atoms): 7,088 to 10,502 s each on 32 vCPUs (AMD EPYC)."]}